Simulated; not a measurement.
{"series": "Reactions of MoOF4 in the gas: addition at Mo–O", "what_changes": "the other molecule", "about": "These values are gathered from the members' own records, and the series may have further members that aren't given here. A pair of members is compared in the methods that have both. The methods disagree on it if two put it in opposite orders, each by more than any stated margin, and it's otherwise too close to tell if one is within that margin. Signs are counted likewise. A percentage is null where the mean size is within the margin. Agreement between methods doesn't show that they're right.", "quantities": [{"quantity": "the reaction's enthalpy at 298 K, in kJ/mol", "methods_and_checks": ["Single points in def2-TZVPD in PySCF, on ωB97X-D3(BJ) structures (or in a few cases ωB97X-V's) that the learned potential OrbMol-v2 proposed, with harmonic thermal terms. Each is one reaction of free molecules in the gas, which was listed by rule, and the pair may react faster in another way. Against measurements on small molecules, ωB97M-V missed three of our five marks. Its reaction enthalpies are off by 7 kJ/mol on average (8%) in 27 cases with no transition metal, which passed, and by 20 (24%) in 14 with one, which missed. Its 16 rates of abstraction are off threefold on average, which passed. Its 12 other rates are off twentyfold, and their changes between like cases by 106%, which missed. The worst are its only two of transition metals: Ti(NMe2)4 with NH3 is ten million times too slow, for no known reason, and Fe(CO)4 with H2, which changes spin, 20,000 times too fast. Its 20 activation energies are off by 7 kJ/mol (42%), which missed. In that order CCSD(T), which lacks that Ti case, is off by 6%, 16%, elevenfold, eightfold and 21%. Four more cases have no calculated rate. Nearly all the rates are of silanes and germanes, and none is of Mo, W, Ru, Rh or Ir, nor of an exchange between centres, a silylation, an addition to an oxo or a transfer of O."], "members": [{"member": "MoOF4 + BCl3 → Mo(BCl2O)ClF4", "note": "Its own record has doubts.", "ωB97M-V": 20.3, "PW6B95-D3(BJ)": 2.5, "PBE0-D3(BJ)": 4.0, "r²SCAN-D4": -16.6}, {"member": "MoOF4 + BH3 → MoH(BH2O)F4", "note": "Its own record has doubts.", "ωB97M-V": 9.5, "PW6B95-D3(BJ)": 2.6, "PBE0-D3(BJ)": 3.1, "r²SCAN-D4": 1.3}, {"member": "MoOF4 + CH3OH → Mo(CH3O)(OH)F4", "note": "Its own record has doubts.", "ωB97M-V": 6.6, "PW6B95-D3(BJ)": -2.9, "PBE0-D3(BJ)": -3.1, "r²SCAN-D4": -24.8}, {"member": "MoOF4 + H2 → MoH(OH)F4", "note": "Its own record has doubts.", "ωB97M-V": 120.2, "PW6B95-D3(BJ)": 122.1, "PBE0-D3(BJ)": 117.2, "r²SCAN-D4": 127.4}, {"member": "MoOF4 + H2O → Mo(OH)2F4", "note": "Its own record has doubts.", "ωB97M-V": 43.5, "PW6B95-D3(BJ)": 37.7, "PBE0-D3(BJ)": 36.3, "r²SCAN-D4": 16.5}, {"member": "MoOF4 + HCl → Mo(OH)ClF4", "note": "Its own record has doubts.", "ωB97M-V": 67.8, "PW6B95-D3(BJ)": 55.9, "PBE0-D3(BJ)": 52.8, "r²SCAN-D4": 34.8}, {"member": "MoOF4 + HI → Mo(OH)F4I", "note": "Its own record has doubts.", "ωB97M-V": 79.3, "PW6B95-D3(BJ)": 59.8, "PBE0-D3(BJ)": 57.0, "r²SCAN-D4": 44.1}, {"member": "MoOF4 + N2H4 → Mo(NH2NH)(OH)F4", "note": "Its own record has doubts.", "ωB97M-V": -10.3, "PW6B95-D3(BJ)": -17.5, "PBE0-D3(BJ)": -14.8, "r²SCAN-D4": -28.8}, {"member": "MoOF4 + NH3 → Mo(NH2)(OH)F4", "note": "Its own record has doubts.", "ωB97M-V": 61.6, "PW6B95-D3(BJ)": 55.0, "PBE0-D3(BJ)": 53.3, "r²SCAN-D4": 40.9}, {"member": "MoOF4 + SiH2Cl2 → Mo(SiH2ClO)ClF4", "note": "Its own record has doubts.", "ωB97M-V": 39.8, "PW6B95-D3(BJ)": 25.2, "PBE0-D3(BJ)": 27.9, "r²SCAN-D4": 7.3}, {"member": "MoOF4 + SiH4 → Mo(SiH3)(OH)F4", "note": "Its own record has doubts.", "ωB97M-V": 97.2, "PW6B95-D3(BJ)": 97.7, "PBE0-D3(BJ)": 98.6, "r²SCAN-D4": 113.2}, {"member": "MoOF4 + SiH4 → MoH(SiH3O)F4", "note": "Its own record has doubts.", "ωB97M-V": 40.3, "PW6B95-D3(BJ)": 38.8, "PBE0-D3(BJ)": 44.3, "r²SCAN-D4": 44.5}], "agreement": {"margin": 4.0, "all methods": {"on_each_member's_sign": {"agree": 9, "disagree": 2, "too_close_to_tell": 1}, "on_each_pair's_order": {"agree": 54, "disagree": 3, "too_close_to_tell": 9}}, "PW6B95-D3(BJ) against ωB97M-V": {"on_each_member's_sign": {"agree": 9, "disagree": 0, "too_close_to_tell": 3}, "on_each_pair's_order": {"agree": 59, "disagree": 0, "too_close_to_tell": 7}, "mean_difference": -8.24, "mean_absolute_difference_as_percent_of_the_mean_size": 17.4, "mean_absolute_difference_in_changes_between_members_as_percent_of_their_mean_size": 17.4}, "PBE0-D3(BJ) against ωB97M-V": {"on_each_member's_sign": {"agree": 9, "disagree": 0, "too_close_to_tell": 3}, "on_each_pair's_order": {"agree": 59, "disagree": 0, "too_close_to_tell": 7}, "mean_difference": -8.27, "mean_absolute_difference_as_percent_of_the_mean_size": 18.4, "mean_absolute_difference_in_changes_between_members_as_percent_of_their_mean_size": 19.1}, "r²SCAN-D4 against ωB97M-V": {"on_each_member's_sign": {"agree": 9, "disagree": 2, "too_close_to_tell": 1}, "on_each_pair's_order": {"agree": 55, "disagree": 3, "too_close_to_tell": 8}, "mean_difference": -18.0, "mean_absolute_difference_as_percent_of_the_mean_size": 45.4, "mean_absolute_difference_in_changes_between_members_as_percent_of_their_mean_size": 45.7}}}, {"quantity": "the enthalpy of the fastest path's highest saddle over the free reactants at 298 K, in kJ/mol", "methods_and_checks": ["Single points in def2-TZVPD in PySCF, on ωB97X-D3(BJ) structures (or in a few cases ωB97X-V's) that the learned potential OrbMol-v2 proposed, with harmonic thermal terms. Each is one reaction of free molecules in the gas, which was listed by rule, and the pair may react faster in another way. Against measurements on small molecules, ωB97M-V missed three of our five marks. Its reaction enthalpies are off by 7 kJ/mol on average (8%) in 27 cases with no transition metal, which passed, and by 20 (24%) in 14 with one, which missed. Its 16 rates of abstraction are off threefold on average, which passed. Its 12 other rates are off twentyfold, and their changes between like cases by 106%, which missed. The worst are its only two of transition metals: Ti(NMe2)4 with NH3 is ten million times too slow, for no known reason, and Fe(CO)4 with H2, which changes spin, 20,000 times too fast. Its 20 activation energies are off by 7 kJ/mol (42%), which missed. In that order CCSD(T), which lacks that Ti case, is off by 6%, 16%, elevenfold, eightfold and 21%. Four more cases have no calculated rate. Nearly all the rates are of silanes and germanes, and none is of Mo, W, Ru, Rh or Ir, nor of an exchange between centres, a silylation, an addition to an oxo or a transfer of O."], "members": [{"member": "MoOF4 + BCl3 → Mo(BCl2O)ClF4", "note": "Its own record has doubts.", "ωB97M-V": 65.3, "PW6B95-D3(BJ)": 62.6, "PBE0-D3(BJ)": 62.2, "r²SCAN-D4": 55.1}, {"member": "MoOF4 + BH3 → MoH(BH2O)F4", "note": "Its own record has doubts.", "ωB97M-V": 25.8, "PW6B95-D3(BJ)": 20.5, "PBE0-D3(BJ)": 18.7, "r²SCAN-D4": 16.9}, {"member": "MoOF4 + CH3OH → Mo(CH3O)(OH)F4", "note": "Its own record has doubts.", "ωB97M-V": 85.1, "PW6B95-D3(BJ)": 78.0, "PBE0-D3(BJ)": 72.6, "r²SCAN-D4": 51.8}, {"member": "MoOF4 + H2 → MoH(OH)F4", "note": "Its own record has doubts.", "ωB97M-V": 227.6, "PW6B95-D3(BJ)": 226.0, "PBE0-D3(BJ)": 213.6, "r²SCAN-D4": 208.9}, {"member": "MoOF4 + H2O → Mo(OH)2F4", "note": "Its own record has doubts.", "ωB97M-V": 108.1, "PW6B95-D3(BJ)": 103.5, "PBE0-D3(BJ)": 97.6, "r²SCAN-D4": 78.6}, {"member": "MoOF4 + HCl → Mo(OH)ClF4", "note": "Its own record has doubts.", "ωB97M-V": 114.6, "PW6B95-D3(BJ)": 106.1, "PBE0-D3(BJ)": 96.8, "r²SCAN-D4": 79.8}, {"member": "MoOF4 + HI → Mo(OH)F4I", "note": "Its own record has doubts.", "ωB97M-V": 126.8, "PW6B95-D3(BJ)": 110.9, "PBE0-D3(BJ)": 102.3, "r²SCAN-D4": 88.3}, {"member": "MoOF4 + N2H4 → Mo(NH2NH)(OH)F4", "note": "Its own record has doubts.", "ωB97M-V": 63.1, "PW6B95-D3(BJ)": 51.0, "PBE0-D3(BJ)": 48.1, "r²SCAN-D4": 31.2}, {"member": "MoOF4 + NH3 → Mo(NH2)(OH)F4", "note": "Its own record has doubts.", "ωB97M-V": 147.8, "PW6B95-D3(BJ)": 142.9, "PBE0-D3(BJ)": 134.0, "r²SCAN-D4": 121.2}, {"member": "MoOF4 + SiH2Cl2 → Mo(SiH2ClO)ClF4", "note": "Its own record has doubts.", "ωB97M-V": 117.2, "PW6B95-D3(BJ)": 104.3, "PBE0-D3(BJ)": 106.1, "r²SCAN-D4": 93.8}, {"member": "MoOF4 + SiH4 → Mo(SiH3)(OH)F4", "note": "Its own record has doubts.", "ωB97M-V": 226.5, "PW6B95-D3(BJ)": 218.3, "PBE0-D3(BJ)": 209.5, "r²SCAN-D4": 206.8}, {"member": "MoOF4 + SiH4 → MoH(SiH3O)F4", "note": "Its own record has doubts.", "ωB97M-V": 138.4, "PW6B95-D3(BJ)": 129.9, "PBE0-D3(BJ)": 129.1, "r²SCAN-D4": 121.8}], "agreement": {"margin": 4.0, "all methods": {"on_each_member's_sign": {"agree": 12, "disagree": 0}, "on_each_pair's_order": {"agree": 58, "disagree": 1, "too_close_to_tell": 7}}, "PW6B95-D3(BJ) against ωB97M-V": {"on_each_member's_sign": {"agree": 12, "disagree": 0}, "on_each_pair's_order": {"agree": 61, "disagree": 0, "too_close_to_tell": 5}, "mean_difference": -7.69, "mean_absolute_difference_as_percent_of_the_mean_size": 6.4, "mean_absolute_difference_in_changes_between_members_as_percent_of_their_mean_size": 7.2}, "PBE0-D3(BJ) against ωB97M-V": {"on_each_member's_sign": {"agree": 12, "disagree": 0}, "on_each_pair's_order": {"agree": 61, "disagree": 0, "too_close_to_tell": 5}, "mean_difference": -13.0, "mean_absolute_difference_as_percent_of_the_mean_size": 10.8, "mean_absolute_difference_in_changes_between_members_as_percent_of_their_mean_size": 9.1}, "r²SCAN-D4 against ωB97M-V": {"on_each_member's_sign": {"agree": 12, "disagree": 0}, "on_each_pair's_order": {"agree": 59, "disagree": 1, "too_close_to_tell": 6}, "mean_difference": -24.3, "mean_absolute_difference_as_percent_of_the_mean_size": 20.2, "mean_absolute_difference_in_changes_between_members_as_percent_of_their_mean_size": 16.6}}}]}